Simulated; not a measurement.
{"material": "Pbca HfO₂(011) on P2/c Lu₂WO₆(100)", "family": "junctions of semiconductors and insulators", "design": {"substrate": "Lu2WO6", "film": "HfO2 Pbca", "fit": 1}, "method": "One abrupt interface between two stoichiometric slabs in vacuum, at 0 K, with the film strained to the substrate. Indices are on the axes of each space group's standard setting. Each crystal was relaxed beforehand in r²SCAN+rVV10 in VASP. The learned potential PET-MAD ranked its faces and endings, and with D3 chose the arrangement, and but for magnetic metals and some other magnets set the film's thinning and inner displacements and each slab's far face, which DFT holds as they are. r²SCAN+rVV10 in our DFT code (PAW, 480 eV, dipole correction) relaxed up to 6 Å on each side of the interface, and the same atoms of each slab alone, for up to three pairs of endings. The values are those of the pair with the highest work of separation less the cost of its two cuts, which is the potential's less what the bare slabs gain in DFT. Band edges are those of the unstrained bulk crystals in HSE06, plus any spin–orbit shift from r²SCAN in VASP, lined up by the atoms' potentials in each slab's middle, and followed to the interface along any field there.", "check_against_measurements": {"summary": "The valence offsets were compared with published measurements on 103 pairs, whatever face was measured, and the conduction offsets on 40, many of them derived from measured gaps. They were 0.91 and 0.93 eV off (root mean square). Half of the valence offsets were within 0.38 eV, but 19 missed by over 1 eV, and the worst by 3.9 eV. Sorted afterwards, those with a face that is said to be made neutral by a partly filled plane, or with a warning of a field, did no better than predicting no change, and those with a gap of over 6 eV were about 1.2 eV off. The work and the dipole are unchecked. About a fifth of the library was added after this comparison: most of its magnets, ordered alloys and semimetals, every crystal of over 24 atoms, and those with Pr, Nd or a noble gas.", "properties": {"valence offset": {"bar": "missed, with a mean error in a change of 0.92 eV, against a bar of 0.35 and 1.76 for predicting no change", "least_change_taken_as_resolved": "0.95 eV"}, "conduction offset": {"bar": "missed, with a mean error in a change of 0.70 eV, against a bar of 0.35 and 1.42 for predicting no change", "least_change_taken_as_resolved": "0.95 eV"}}}, "warnings": ["The 4f electrons of Lu are held in the core, as for a trivalent atom, by pslibrary's PAW files with an added f projector that was set by agreement with VASP.", "Only those faces of Lu₂WO₆ that have small cells were tried, so it may have one of lower energy.", "Nothing tests whether the two crystals would react, or whether this interface could be grown. Other faces, endings or oxygen contents can give very different values."], "caution": "Some of these results are doubtful; see the notes after them.", "substrate": {"formula": "Lu2WO6", "space_group": "P2/c", "lattice_lengths_A": [7.454, 5.209, 11.105], "face": "(100)", "cells_in_the_ending": 1, "outer_planes_before_relaxing": "LuO₂, O₂ at 1.1 Å, W₂O₂ at 1.7 Å, Lu₂O₂ at 2.2 Å", "hse06_gap_eV": 4.74, "r2scan_rvv10_gap_without_spin_orbit_coupling_eV": 3.73, "spin_orbit_coupling_included": true, "bare_ionisation_energy_eV": 7.58, "bare_electron_affinity_eV": 2.84}, "film": {"formula": "HfO2", "space_group": "Pbca", "lattice_lengths_A": [5.037, 9.968, 5.214], "face": "(011)", "cells_in_the_ending": 1, "outer_planes_before_relaxing": "HfO, HfO₂ at 0.4 Å, O₃ at 0.8 Å, HfO at 1.2 Å", "note": "The lattice lengths are the unstrained crystal's, and the bare levels the strained film's.", "hse06_gap_eV": 6.01, "r2scan_rvv10_gap_without_spin_orbit_coupling_eV": 4.88, "spin_orbit_coupling_included": true, "bare_ionisation_energy_eV": 7.73, "bare_electron_affinity_eV": 1.72}, "fit": "1 cell of HfO₂(011) on 1 of Lu₂WO₆(100), with [100] along [010], in 57.8 Å² and 204 atoms; the film is strained by +3.4% and −1.3% in the plane and −0.4% along its normal", "values": {"valence_offset_eV": 0.47, "conduction_offset_eV": 1.73, "work_of_separation_J_per_m2": 2.01, "shortest_distance_across_A": 1.97, "interface_dipole_eV": 0.61, "alignment": "staggered (type II), with the lower conduction edge in Lu₂WO₆ and the higher valence edge in HfO₂"}, "standard_errors": {"work_of_separation_J_per_m2": 0.01, "valence_offset_eV": 0.04, "conduction_offset_eV": 0.04, "interface_dipole_eV": 0.05}, "definitions": {"valence_offset_eV": "The film's valence edge less the substrate's.", "conduction_offset_eV": "The film's conduction edge less the substrate's.", "work_of_separation_J_per_m2": "The energy to part the interface into two relaxed slabs, with the film still strained.", "shortest_distance_across_A": "The shortest distance between an atom of the substrate and one of the film.", "interface_dipole_eV": "How far joining raises the film's levels against the substrate's, from where a common vacuum level puts them.", "standard_errors": "Rough allowances for tied endings, a field in a slab, charge in r²SCAN's bands or a semimetal's gap on the k-mesh. They aren't statistical, and leave out the method's own error."}, "search": ["the learned potential PET-MAD, with D3's dispersion, relaxed 64 placings of 2 pairs of endings, and has a work of separation of 1.98 J/m² for this one", "Lu₂WO₆ ends, before relaxing and in one cell of its face, in LuO₂, O₂ at 1.1 Å, W₂O₂ at 1.7 Å, Lu₂O₂ at 2.2 Å", "HfO₂ ends, before relaxing and in one cell of its face, in HfO, HfO₂ at 0.4 Å, O₃ at 0.8 Å, HfO at 1.2 Å"], "other_endings": ["in the same DFT with Lu₂WO₆ ending in another arrangement of the same planes, which ranks 0.05 J/m² behind: valence offset +0.38 eV, conduction offset +1.65 eV, dipole +0.50 eV and work of separation 2.03 J/m² (its joined cell's furthest atom, of O, moved 1.18 Å; less sure, for a rearranged bare slab)", "another pair of endings ties with the first, in this ranking or in the potential's alone, so its values could have come first"], "bonding": "shortest distance across 1.97 Å (O–W, the film's atom first); contacts within 1.17 times their covalent radii and 0.7 Å of both atoms' shortest: O–W 1.7 per nm² at 1.97 Å, Hf–O 6.9 per nm² at 2.02–2.34 Å, O–Lu 5.2 per nm² at 2.17–2.24 Å", "structure": {"cell_A": [[5.209, 0.0, 0.0], [0.0, 11.105, 0.0], [0.0, 0.0, 53.76]], "symbols": "O O Lu O O O O W W O O Lu Lu O O O O Lu Lu O O O O Lu Lu O O W W O O O O O O Lu Lu O O O O O O W W O O Lu Lu O O O O Lu Lu O O O O Lu Lu O O W W O O O O O O Lu Lu O O O O O O W W O O Lu Lu O O O O Lu Lu O O O O Lu Lu O O W W O O O O Lu O O Hf O Hf O O O O O O Hf O Hf Hf O Hf O O O O O O Hf O Hf Hf O Hf O O O O O O Hf O Hf Hf O Hf O O O O O O Hf O Hf Hf O Hf O O O O O O Hf O Hf Hf O Hf O O O O O O Hf O Hf Hf O Hf O O O O O O Hf O Hf Hf O Hf O O O O O O Hf O Hf", "substrate_atoms": 108, "positions_from_the_learned_potential_A": [[4.83, 1.66, 6.7], [0.63, 6.9, 6.66], [1.06, 3.22, 7.28], [2.07, 5.02, 7.71], [3.1, 10.81, 7.49], [2.67, 2.42, 8.26], [2.71, 7.95, 8.34], [1.25, 6.79, 8.25], [4.01, 1.03, 8.2], [0.29, 8.32, 8.99], [5.17, 2.93, 8.97], [1.79, 9.83, 9.02], [3.55, 4.45, 9.21], [0.23, 0.31, 9.1], [5.1, 5.86, 9.24], [2.46, 6.07, 10.11], [2.91, 0.55, 9.98], [1.27, 1.98, 10.53], [4.01, 7.58, 10.39], [2.77, 3.5, 10.94], [2.45, 9.11, 10.92], [5.09, 9.33, 11.55], [0.14, 3.74, 11.57], [3.57, 10.83, 11.94], [1.64, 5.33, 11.93], [5.04, 1.34, 11.99], [0.17, 6.93, 12.01], [3.93, 3.01, 12.52], [1.28, 8.57, 12.52], [2.7, 7.25, 12.59], [2.5, 1.69, 12.59], [3.39, 4.67, 13.17], [1.82, 10.22, 13.17], [4.48, 10.68, 14.0], [0.73, 5.12, 14.0], [0.96, 1.07, 14.11], [4.25, 6.62, 14.11], [0.73, 8.11, 14.22], [4.48, 2.56, 14.22], [1.82, 3.02, 15.05], [3.39, 8.57, 15.05], [2.5, 0.44, 15.63], [2.7, 5.99, 15.63], [1.28, 4.67, 15.7], [3.93, 10.22, 15.7], [0.19, 6.33, 16.2], [5.02, 0.78, 16.2], [1.64, 7.95, 16.25], [3.57, 2.4, 16.25], [0.17, 9.49, 16.64], [5.04, 3.93, 16.64], [2.41, 4.15, 17.28], [2.8, 9.7, 17.28], [1.24, 0.11, 17.71], [3.97, 5.66, 17.71], [2.8, 1.61, 18.14], [2.41, 7.17, 18.14], [5.04, 7.38, 18.78], [0.17, 1.83, 18.78], [3.57, 8.92, 19.17], [1.64, 3.37, 19.17], [5.02, 10.54, 19.23], [0.19, 4.98, 19.23], [3.93, 1.09, 19.72], [1.28, 6.64, 19.72], [2.7, 5.32, 19.79], [2.5, 10.88, 19.79], [3.39, 2.75, 20.37], [1.82, 8.3, 20.37], [4.48, 8.76, 21.2], [0.73, 3.2, 21.2], [0.96, 10.25, 21.31], [4.25, 4.7, 21.31], [0.73, 6.19, 21.42], [4.48, 0.64, 21.42], [1.82, 1.09, 22.26], [3.39, 6.65, 22.26], [2.57, 9.66, 22.76], [2.69, 4.09, 22.82], [1.32, 2.74, 22.87], [3.87, 8.32, 22.89], [0.19, 4.42, 23.42], [5.09, 9.83, 23.35], [1.59, 6.07, 23.48], [3.62, 0.4, 23.61], [5.08, 7.47, 24.18], [5.16, 2.0, 23.94], [2.49, 2.19, 24.4], [2.59, 7.86, 24.42], [1.0, 9.24, 25.14], [3.94, 3.72, 24.87], [2.42, 10.8, 25.38], [2.56, 5.36, 25.32], [0.21, 5.81, 26.51], [4.77, 11.09, 25.63], [3.69, 7.15, 26.18], [1.21, 1.42, 26.07], [4.88, 8.92, 26.85], [0.18, 3.26, 26.45], [3.6, 10.33, 27.02], [1.57, 4.7, 27.01], [2.79, 3.28, 26.69], [2.44, 8.91, 26.88], [2.7, 0.89, 27.58], [2.74, 5.98, 27.81], [4.05, 2.49, 28.39], [1.33, 3.93, 28.6], [0.12, 0.59, 27.96], [3.12, 0.87, 46.32], [1.79, 2.09, 47.1], [0.91, 6.35, 46.39], [5.05, 7.91, 46.96], [4.92, 4.7, 46.34], [2.21, 4.68, 46.21], [4.76, 10.62, 46.04], [2.23, 10.17, 46.18], [2.73, 7.03, 45.79], [3.75, 8.82, 45.72], [4.37, 2.13, 45.41], [0.99, 3.19, 45.62], [3.56, 5.24, 44.78], [0.19, 6.46, 44.58], [0.94, 10.57, 44.46], [1.98, 1.28, 44.64], [2.31, 9.0, 43.99], [4.9, 8.92, 43.96], [2.28, 3.73, 43.88], [4.91, 3.85, 43.71], [4.36, 0.24, 43.46], [3.67, 2.17, 43.39], [2.91, 6.37, 43.13], [1.09, 7.5, 43.05], [3.58, 9.73, 42.38], [1.68, 10.78, 42.39], [1.07, 3.97, 42.06], [0.39, 5.87, 41.95], [4.96, 2.27, 41.75], [2.36, 2.21, 41.64], [4.96, 8.24, 41.54], [2.36, 8.18, 41.42], [3.01, 4.58, 41.19], [3.68, 6.49, 41.13], [4.28, 10.82, 40.82], [1.01, 0.76, 40.8], [3.68, 2.94, 40.07], [0.41, 3.98, 40.05], [1.01, 8.31, 39.75], [1.68, 10.23, 39.68], [2.34, 6.63, 39.45], [4.94, 6.57, 39.34], [2.33, 1.49, 39.23], [4.94, 1.43, 39.12], [4.29, 8.94, 38.89], [3.61, 10.85, 38.83], [3.01, 4.08, 38.52], [1.07, 5.12, 38.5], [3.62, 7.3, 37.77], [1.68, 8.34, 37.75], [1.07, 1.57, 37.44], [0.4, 3.48, 37.38], [4.96, 10.99, 37.15], [2.36, 10.93, 37.04], [4.96, 5.85, 36.93], [2.36, 5.79, 36.82], [3.01, 2.19, 36.59], [3.68, 4.11, 36.53], [4.28, 8.44, 36.22], [1.01, 9.48, 36.2], [3.68, 0.55, 35.47], [0.41, 1.6, 35.45], [1.01, 5.93, 35.14], [1.68, 7.84, 35.08], [2.34, 4.25, 34.85], [4.94, 4.19, 34.74], [2.33, 10.21, 34.63], [4.94, 10.14, 34.51], [4.3, 6.56, 34.32], [3.61, 8.46, 34.22], [3.0, 1.62, 33.87], [1.08, 2.71, 33.9], [3.6, 4.94, 33.2], [1.72, 6.01, 33.17], [1.08, 10.28, 32.81], [0.36, 1.07, 32.78], [4.95, 8.65, 32.5], [2.38, 8.62, 32.47], [4.97, 3.47, 32.35], [2.36, 3.37, 32.24], [2.87, 11.0, 31.61], [3.72, 1.75, 31.86], [4.36, 6.02, 31.7], [1.02, 7.16, 31.54], [3.74, 9.18, 30.75], [0.47, 10.25, 30.72], [1.0, 3.6, 30.63], [1.75, 5.47, 30.6], [2.5, 2.06, 30.06], [5.16, 1.8, 30.23], [2.38, 7.81, 30.14], [4.9, 7.65, 29.91], [4.33, 4.25, 29.65], [3.55, 6.11, 29.79], [3.22, 10.18, 28.99], [1.44, 0.38, 29.48]], "relaxed_positions_A": [[4.83, 1.66, 6.7], [0.63, 6.9, 6.66], [1.06, 3.22, 7.28], [2.07, 5.02, 7.71], [3.1, 10.81, 7.49], [2.67, 2.42, 8.26], [2.71, 7.95, 8.34], [1.25, 6.79, 8.25], [4.01, 1.03, 8.2], [0.29, 8.32, 8.99], [5.17, 2.93, 8.97], [1.79, 9.83, 9.02], [3.55, 4.45, 9.21], [0.23, 0.31, 9.1], [5.1, 5.86, 9.24], [2.46, 6.07, 10.11], [2.91, 0.55, 9.98], [1.27, 1.98, 10.53], [4.01, 7.58, 10.39], [2.77, 3.5, 10.94], [2.45, 9.11, 10.92], [5.09, 9.33, 11.55], [0.14, 3.74, 11.57], [3.57, 10.83, 11.94], [1.64, 5.33, 11.93], [5.04, 1.34, 11.99], [0.17, 6.93, 12.01], [3.93, 3.01, 12.52], [1.28, 8.57, 12.52], [2.7, 7.25, 12.59], [2.5, 1.69, 12.59], [3.39, 4.67, 13.17], [1.82, 10.22, 13.17], [4.48, 10.68, 14.0], [0.73, 5.12, 14.0], [0.96, 1.07, 14.11], [4.25, 6.62, 14.11], [0.73, 8.11, 14.22], [4.48, 2.56, 14.22], [1.82, 3.02, 15.05], [3.39, 8.57, 15.05], [2.5, 0.44, 15.63], [2.7, 5.99, 15.63], [1.28, 4.67, 15.7], [3.93, 10.22, 15.7], [0.19, 6.33, 16.2], [5.02, 0.78, 16.2], [1.64, 7.95, 16.25], [3.57, 2.4, 16.25], [0.17, 9.49, 16.64], [5.04, 3.93, 16.64], [2.41, 4.15, 17.28], [2.8, 9.7, 17.28], [1.24, 0.11, 17.71], [3.97, 5.66, 17.71], [2.8, 1.61, 18.14], [2.41, 7.17, 18.14], [5.04, 7.38, 18.78], [0.17, 1.83, 18.78], [3.57, 8.92, 19.17], [1.64, 3.37, 19.17], [5.02, 10.54, 19.23], [0.19, 4.98, 19.23], [3.93, 1.09, 19.72], [1.28, 6.64, 19.72], [2.7, 5.32, 19.79], [2.5, 10.88, 19.79], [3.39, 2.75, 20.37], [1.82, 8.3, 20.37], [4.48, 8.76, 21.2], [0.73, 3.2, 21.2], [0.96, 10.25, 21.31], [4.25, 4.7, 21.31], [0.73, 6.19, 21.42], [4.48, 0.64, 21.42], [1.82, 1.09, 22.26], [3.39, 6.65, 22.26], [2.57, 9.68, 22.73], [2.7, 4.1, 22.82], [1.32, 2.74, 22.88], [3.87, 8.33, 22.89], [0.19, 4.44, 23.37], [5.08, 9.84, 23.35], [1.6, 6.08, 23.46], [3.59, 0.4, 23.59], [5.09, 7.46, 24.18], [5.12, 1.99, 23.89], [2.48, 2.2, 24.41], [2.58, 7.89, 24.39], [0.97, 9.21, 25.13], [3.94, 3.73, 24.79], [2.35, 10.81, 25.33], [2.6, 5.4, 25.26], [0.28, 5.94, 26.61], [4.71, 11.1, 25.6], [3.7, 7.15, 26.17], [1.13, 1.38, 26.0], [4.83, 8.96, 26.82], [0.52, 3.43, 26.05], [3.52, 10.33, 26.98], [1.61, 4.72, 26.94], [3.11, 3.46, 26.75], [2.38, 8.9, 26.85], [2.61, 0.92, 27.52], [2.8, 6.03, 27.78], [3.93, 2.48, 28.47], [1.29, 3.85, 28.5], [0.07, 0.78, 27.9], [3.12, 0.9, 46.28], [1.79, 2.12, 47.06], [0.91, 6.38, 46.35], [5.05, 7.94, 46.92], [4.92, 4.73, 46.3], [2.21, 4.72, 46.17], [4.76, 10.65, 46.0], [2.23, 10.21, 46.14], [2.73, 7.06, 45.75], [3.75, 8.85, 45.68], [4.37, 2.16, 45.37], [0.99, 3.22, 45.58], [3.56, 5.27, 44.74], [0.19, 6.49, 44.54], [0.94, 10.6, 44.42], [1.98, 1.31, 44.6], [2.31, 9.03, 43.95], [4.9, 8.95, 43.92], [2.28, 3.76, 43.84], [4.91, 3.88, 43.67], [4.36, 0.27, 43.42], [3.67, 2.2, 43.35], [2.91, 6.41, 43.09], [1.09, 7.53, 43.01], [3.58, 9.76, 42.34], [1.68, 10.81, 42.35], [1.07, 4.0, 42.02], [0.39, 5.9, 41.91], [4.96, 2.3, 41.71], [2.36, 2.24, 41.6], [4.96, 8.27, 41.5], [2.36, 8.21, 41.38], [3.01, 4.61, 41.15], [3.68, 6.52, 41.09], [4.28, 10.86, 40.78], [1.01, 0.79, 40.76], [3.68, 2.97, 40.03], [0.41, 4.01, 40.01], [1.01, 8.34, 39.71], [1.68, 10.26, 39.64], [2.34, 6.66, 39.41], [4.94, 6.6, 39.3], [2.33, 1.52, 39.19], [4.94, 1.46, 39.08], [4.29, 8.97, 38.85], [3.61, 10.88, 38.79], [3.01, 4.11, 38.48], [1.07, 5.15, 38.46], [3.62, 7.33, 37.73], [1.68, 8.37, 37.71], [1.07, 1.6, 37.4], [0.4, 3.52, 37.34], [4.96, 11.02, 37.11], [2.36, 10.96, 37.0], [4.96, 5.88, 36.89], [2.36, 5.82, 36.78], [3.01, 2.22, 36.55], [3.68, 4.14, 36.49], [4.28, 8.47, 36.18], [1.01, 9.51, 36.16], [3.68, 0.58, 35.43], [0.41, 1.63, 35.41], [1.01, 5.96, 35.1], [1.68, 7.88, 35.04], [2.34, 4.28, 34.81], [4.94, 4.22, 34.7], [2.33, 10.24, 34.59], [4.94, 10.17, 34.46], [4.3, 6.59, 34.28], [3.61, 8.49, 34.18], [3.01, 1.66, 33.84], [1.08, 2.76, 33.86], [3.6, 4.97, 33.16], [1.71, 6.02, 33.12], [1.08, 10.3, 32.78], [0.38, 1.1, 32.75], [4.94, 8.68, 32.46], [2.37, 8.64, 32.43], [4.96, 3.5, 32.32], [2.35, 3.4, 32.2], [2.89, 11.02, 31.61], [3.71, 1.77, 31.86], [4.36, 6.05, 31.67], [1.02, 7.19, 31.5], [3.73, 9.21, 30.72], [0.47, 10.27, 30.67], [0.98, 3.65, 30.58], [1.75, 5.49, 30.52], [2.48, 2.06, 30.05], [5.14, 1.81, 30.23], [2.39, 7.84, 30.1], [4.9, 7.69, 29.87], [4.32, 4.26, 29.65], [3.56, 6.15, 29.74], [3.24, 10.23, 28.93], [1.35, 0.45, 29.43]], "largest_force_eV_per_A": 0.027}, "notes_on_the_results": {"known_limit": "An outer plane is only partly filled on Lu₂WO₆(100) (which keeps LuO₂ of a plane of Lu₂O₄). Such a face's bare levels may be far from a real surface's, and so may the line-up where the crystals hardly bond. The comparison with measurements didn't count these among its partly filled polar planes. The crystals have begun to react or mix, which the values include, where atoms have lost at least half of their shortest bonds to their own crystal and are bonded to the other: 1 O of Lu₂WO₆ (from W to Hf). Where our DFT code holds a lanthanide's 4f shell in the core, it uses pslibrary's PAW files with an added f projector. That projector was set by agreement with VASP, so a repeat in VASP isn't wholly independent.", "warnings": ["The joined cell has rearranged, moving an atom of O in Lu₂WO₆ by 2.3 Å, and another search could end elsewhere.", "Alone, the slab of Lu₂WO₆ has rearranged, moving an atom of O by 2.0 Å, much as in the joined cell. Its bare levels are that slab's, and the work is measured against it."]}, "run_times": ["structure search with the learned potential PET-MAD and D3 (204 atoms): 798 s on 16 vCPUs (Intel Xeon).", "r²SCAN+rVV10 potentials and edges of a bulk crystal in our DFT code (36 atoms): 31 s on 16 vCPUs (AMD EPYC).", "HSE06 band edges of a bulk crystal in our DFT code (36 atoms): 98 s on 60 vCPUs (AMD EPYC).", "r²SCAN+rVV10 potentials and edges of a bulk crystal in our DFT code (24 atoms): 12 s on 16 vCPUs (Intel Xeon).", "HSE06 band edges of a bulk crystal in our DFT code (24 atoms): 25 s on 60 vCPUs (AMD EPYC).", "r²SCAN+rVV10 relaxation of a slab in our DFT code, 7 runs (108 to 204 atoms): 573 to 11,570 s each on 16 vCPUs (AMD EPYC, Intel Xeon).", "r²SCAN+rVV10 single point of a slab in our DFT code, 4 runs (108 to 204 atoms): 191 to 1,780 s each on 16 vCPUs (AMD EPYC, Intel Xeon).", "r²SCAN+rVV10 relaxation of a slab in our DFT code (96 atoms): 118 s on 16 vCPUs (Intel Xeon).", "r²SCAN+rVV10 single point of a slab in our DFT code (96 atoms): 55 s on 16 vCPUs (AMD EPYC)."]}